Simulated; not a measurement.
{"material": "Pm-3m FeCo(110) on P6₃/mmc YSF(0001)", "family": "metals on semiconductors and insulators", "design": {"substrate": "YSF", "film": "FeCo", "fit": 1}, "method": "One abrupt interface between two stoichiometric slabs in vacuum, at 0 K, with the film strained to the substrate. Indices are on the axes of each space group's standard setting. Each crystal was relaxed beforehand in r²SCAN+rVV10 in VASP. The learned potential PET-MAD ranked its faces and endings, and with D3 chose the arrangement, and but for magnetic metals and some other magnets set the film's thinning and inner displacements and each slab's far face, which DFT holds as they are. r²SCAN+rVV10 in our DFT code (PAW, 480 eV, dipole correction) relaxed up to 6 Å on each side of the interface, and the same atoms of each slab alone, for up to three pairs of endings. The values are those of the pair with the highest work of separation less the cost of its two cuts, which is the potential's less what the bare slabs gain in DFT. Band edges are those of the unstrained bulk crystals in HSE06, plus any spin–orbit shift from r²SCAN in VASP, lined up by the atoms' potentials in each slab's middle, and followed to the interface along any field there.", "check_against_measurements": {"summary": "The barriers were compared with published measurements on 249 pairs, whatever face was measured and with a pair's two barriers related by its measured gap, and were 0.45 eV off for electrons and 0.53 for holes (root mean square), with the largest misses on wide gaps. Their differences between two substrates under one metal beat predicting none, though for electrons only narrowly without the gaps of over 5 eV, but those between two metals on one substrate didn't: they were 0.44 eV off against 0.38, though 70% of those measured at 0.2 eV or more had the right sign. The works were compared with those of 62 pairs, mostly from liquid drops on ceramics or glass and then raised by 28% (the median by which the solid metals' calculated surface energies exceed their liquids' measured surface tensions), and were 0.76 J/m² too high on average, most of all on nitrides, SiC and diamond, and their differences were worse than predicting none (1.04 against 0.54 J/m²). The dipole is unchecked. Where two metals' barriers were calculated to differ by 0.65 eV or more, the measured difference was typically a third of that, so a ranking of metals is the calculation's, and may not hold in real contacts. The 25 electron barriers that were calculated at 0.6 eV or less, with 1.5 eV or more for holes, were 0.5 eV too low on average. About a fifth of the library was added after this comparison: most of its magnets, ordered alloys and semimetals, every crystal of over 24 atoms, and those with Pr, Nd or a noble gas. Eleven electron barriers with those metals, seven of them Cr's, were then 0.77 eV off, or 0.43 without Cr on BN, which was 2.2 eV too low. Three more were stopped unfinished.", "properties": {"electron barrier": {"bar": "missed, with an error in a change of substrate of 0.63 eV, against a bar of 0.40 and 1.31 for predicting no change", "least_change_taken_as_resolved": "0.65 eV"}, "hole barrier": {"bar": "missed, with an error in a change of substrate of 0.80 eV, against a bar of 0.40 and 1.71 for predicting no change", "least_change_taken_as_resolved": "0.8 eV"}}, "failed": {"a barrier's change between two metals on one substrate": "an error of 0.44 eV, against a bar of 0.40 and 0.38 for predicting no change", "work of separation": "an error in a change of 1.04 J/m², against a bar of 0.45 and 0.54 for predicting no change"}}, "known_limit": "Against measurements of liquid metals on crystals with a gap, this method's works of separation did worse than predicting no change. They are those of ideal, clean faces, and can be many times the measured ones, above all on diamond, SiC and nitrides.", "warnings": ["Nothing tests how far the two crystals would react in time, or whether this interface could be grown. Other faces, endings or oxygen contents can give very different values."], "caution": "Some of these results are doubtful; see the notes after them.", "substrate": {"formula": "YSF", "space_group": "P6_3/mmc", "lattice_lengths_A": [4.027, 4.027, 16.708], "face": "(0001)", "cells_in_the_ending": 2, "outer_planes_before_relaxing": "YF₂, S₂ at 2.7 Å", "on_the_relaxed_bare_face": "each element's outermost atom lies at a depth of 0.0 Å for F, 0.9 Å for Y and 2.8 Å for S", "hse06_gap_eV": 3.53, "r2scan_rvv10_gap_without_spin_orbit_coupling_eV": 2.94, "spin_orbit_coupling_included": true, "bare_ionisation_energy_eV": 7.39, "bare_electron_affinity_eV": 3.85}, "film": {"formula": "FeCo", "space_group": "Pm-3m", "lattice_lengths_A": [2.828, 2.828, 2.828], "face": "(110)", "cells_in_the_ending": 1, "outer_planes_before_relaxing": "FeCo, FeCo at 2.0 Å", "on_the_relaxed_bare_face": "each element's outermost atom lies at a depth of 0.0 Å for Fe and 0.1 Å for Co", "note": "The lattice lengths are the unstrained crystal's, and the bare levels the strained film's.", "bare_work_function_eV": 5.02}, "fit": "5 cells of FeCo(110) on 4 of YSF(0001), with [1-10] along [1-210], in 56.2 Å² and 132 atoms; the film is strained by +0.7% and −1.4% in the plane and +0.4% along its normal", "values": {"electron_barrier_eV": 1.31, "hole_barrier_eV": 2.22, "work_of_separation_J_per_m2": 0.69, "shortest_distance_across_A": 2.0, "interface_dipole_eV": -0.15}, "standard_errors": {}, "definitions": {"electron_barrier_eV": "The substrate's conduction edge less the Fermi level.", "hole_barrier_eV": "The Fermi level less the substrate's valence edge.", "work_of_separation_J_per_m2": "The energy to part the interface into two relaxed slabs, with the film still strained.", "shortest_distance_across_A": "The shortest distance between an atom of the substrate and one of the film.", "interface_dipole_eV": "How far joining raises the film's levels against the substrate's, from where a common vacuum level puts them."}, "search": ["the learned potential PET-MAD, with D3's dispersion, relaxed 32 placings, and has a work of separation of 1.06 J/m² for this one", "YSF(0001) is made neutral by a partly filled outer plane, and ends, before relaxing and in 2 cells of its face, in YF₂, S₂ at 2.7 Å", "FeCo ends, before relaxing and in one cell of its face, in FeCo, FeCo at 2.0 Å", "the potential has no spin, and was given Cr in place of Fe and Ni in place of Co", "in the search, ferromagnetic FeCo kept its bulk's structure throughout"], "other_endings": [], "bonding": "shortest distance across 2.00 Å (Fe–F, the film's atom first); contacts within 1.17 times their covalent radii and 0.7 Å of both atoms' shortest: Fe–F 3.6 per nm² at 2.00–2.01 Å, Co–Y 3.6 per nm² at 2.88–3.03 Å", "structure": {"cell_A": [[2.013, 3.487, 0.0], [-12.08, 6.974, 0.0], [0.0, 0.0, 50.4]], "symbols": "F Y F S S Y Y S S Y F F Y F F S S Y Y S S Y F F Y F F S S Y Y S S Y F F F Y F S S Y Y S S Y F F Y F F S S Y Y S S Y F F Y F F S S Y Y S S Y F F Fe Co Fe Co Fe Co Fe Co Fe Co Fe Co Fe Co Fe Co Fe Co Fe Co Fe Co Fe Co Fe Co Fe Co Fe Co Fe Co Fe Co Fe Co Fe Co Fe Co Fe Co Fe Co Fe Co Fe Co Fe Co Fe Co Fe Co Fe Co Fe Co Fe Co", "substrate_atoms": 72, "positions_from_the_learned_potential_A": [[-0.24, 0.14, 6.66], [-4.26, 4.78, 6.96], [-4.24, 2.47, 6.59], [0.03, 4.63, 9.53], [-4.04, 4.66, 9.47], [1.96, 3.52, 10.99], [-1.96, 3.45, 10.9], [0.0, 2.32, 12.39], [-2.01, 5.81, 12.39], [0.0, 2.32, 15.12], [0.0, 0.0, 15.12], [-2.01, 1.16, 15.12], [-2.01, 5.81, 15.12], [-2.01, 3.49, 15.12], [-4.03, 4.65, 15.12], [0.0, 2.32, 17.86], [-2.01, 5.81, 17.86], [0.0, 0.0, 19.3], [-2.01, 3.49, 19.3], [-2.01, 1.16, 20.74], [-4.03, 4.65, 20.74], [-2.01, 1.16, 23.48], [0.0, 0.0, 23.48], [0.0, 2.32, 23.48], [-4.03, 4.65, 23.48], [-2.01, 3.49, 23.48], [-2.01, 5.81, 23.48], [-0.06, 4.59, 26.25], [-4.01, 4.54, 26.23], [-10.04, 10.37, 27.5], [-2.02, 3.39, 27.71], [0.05, 2.19, 29.07], [-2.08, 5.77, 29.18], [-4.31, 4.31, 31.1], [-2.23, 4.49, 31.84], [-4.08, 6.43, 31.67], [-6.28, 3.63, 6.66], [-10.3, 8.27, 6.96], [-10.28, 5.96, 6.59], [-6.01, 8.12, 9.53], [-10.08, 8.14, 9.47], [-4.08, 7.0, 10.99], [-8.0, 6.94, 10.9], [-6.04, 5.81, 12.39], [-8.05, 9.3, 12.39], [-6.04, 5.81, 15.12], [-6.04, 3.49, 15.12], [-8.05, 4.65, 15.12], [-8.05, 9.3, 15.12], [-8.05, 6.97, 15.12], [-10.07, 8.14, 15.12], [-6.04, 5.81, 17.86], [-8.05, 9.3, 17.86], [-6.04, 3.49, 19.3], [-8.05, 6.97, 19.3], [-8.05, 4.65, 20.74], [-10.07, 8.14, 20.74], [-8.05, 4.65, 23.48], [-6.04, 3.49, 23.48], [-6.04, 5.81, 23.48], [-10.07, 8.14, 23.48], [-8.05, 6.97, 23.48], [-8.05, 9.3, 23.48], [-6.09, 8.14, 26.31], [-9.96, 8.02, 26.2], [-4.08, 6.89, 27.6], [-8.02, 6.94, 27.85], [-5.95, 5.62, 29.2], [-10.14, 5.91, 29.19], [-11.41, 7.51, 31.19], [-9.57, 8.8, 31.71], [0.59, 3.49, 31.8], [-0.61, 1.62, 43.81], [-0.81, 4.06, 43.81], [0.4, 3.37, 41.81], [-1.82, 2.32, 41.81], [-0.61, 1.62, 39.8], [-0.81, 4.06, 39.8], [0.4, 3.37, 37.79], [-1.82, 2.32, 37.79], [-0.61, 1.62, 35.78], [-0.81, 4.06, 35.78], [0.4, 3.37, 33.78], [-1.82, 2.32, 33.78], [-3.03, 3.02, 43.81], [-3.23, 5.46, 43.81], [-2.02, 4.76, 41.81], [-4.24, 3.71, 41.81], [-3.03, 3.02, 39.8], [-3.23, 5.46, 39.8], [-2.02, 4.76, 37.79], [-4.24, 3.71, 37.79], [-3.03, 3.02, 35.78], [-3.23, 5.46, 35.78], [-2.02, 4.76, 33.78], [-4.24, 3.71, 33.78], [-5.44, 4.41, 43.81], [-5.64, 6.85, 43.81], [-4.44, 6.16, 41.81], [-6.65, 5.11, 41.81], [-5.44, 4.41, 39.8], [-5.64, 6.85, 39.8], [-4.44, 6.16, 37.79], [-6.65, 5.11, 37.79], [-5.44, 4.41, 35.78], [-5.64, 6.85, 35.78], [-4.44, 6.16, 33.78], [-6.65, 5.11, 33.78], [-7.86, 5.81, 43.81], [-8.06, 8.25, 43.81], [-6.85, 7.55, 41.81], [-9.07, 6.5, 41.81], [-7.86, 5.81, 39.8], [-8.06, 8.25, 39.8], [-6.85, 7.55, 37.79], [-9.07, 6.5, 37.79], [-7.86, 5.81, 35.78], [-8.06, 8.25, 35.78], [-6.85, 7.55, 33.78], [-9.07, 6.5, 33.78], [-10.28, 7.2, 43.81], [-10.48, 9.64, 43.81], [-9.27, 8.94, 41.81], [-11.48, 7.9, 41.81], [-10.28, 7.2, 39.8], [-10.48, 9.64, 39.8], [-9.27, 8.94, 37.79], [-11.48, 7.9, 37.79], [-10.28, 7.2, 35.78], [-10.48, 9.64, 35.78], [-9.27, 8.94, 33.78], [-11.48, 7.9, 33.78]], "relaxed_positions_A": [[-0.24, 0.14, 6.66], [-4.26, 4.78, 6.96], [-4.24, 2.47, 6.59], [0.03, 4.63, 9.53], [-4.04, 4.66, 9.47], [1.96, 3.52, 10.99], [-1.96, 3.45, 10.9], [0.0, 2.32, 12.39], [-2.01, 5.81, 12.39], [0.0, 2.32, 15.12], [0.0, 0.0, 15.12], [-2.01, 1.16, 15.12], [-2.01, 5.81, 15.12], [-2.01, 3.49, 15.12], [-4.03, 4.65, 15.12], [0.0, 2.32, 17.86], [-2.01, 5.81, 17.86], [0.0, 0.0, 19.3], [-2.01, 3.49, 19.3], [-2.01, 1.16, 20.74], [-4.03, 4.65, 20.74], [-2.01, 1.16, 23.48], [0.0, 0.0, 23.48], [0.0, 2.32, 23.48], [-4.03, 4.65, 23.48], [-2.01, 3.49, 23.48], [-2.01, 5.81, 23.48], [-0.04, 4.67, 26.23], [-3.96, 4.6, 26.19], [-10.03, 10.43, 27.49], [-1.99, 3.47, 27.74], [0.08, 2.24, 29.06], [-2.07, 5.87, 29.15], [-4.38, 4.42, 31.08], [-2.34, 4.35, 31.77], [-4.1, 6.57, 31.49], [-6.28, 3.63, 6.66], [-10.3, 8.27, 6.96], [-10.28, 5.96, 6.59], [-6.01, 8.12, 9.53], [-10.08, 8.14, 9.47], [-4.08, 7.0, 10.99], [-8.0, 6.94, 10.9], [-6.04, 5.81, 12.39], [-8.05, 9.3, 12.39], [-6.04, 5.81, 15.12], [-6.04, 3.49, 15.12], [-8.05, 4.65, 15.12], [-8.05, 9.3, 15.12], [-8.05, 6.97, 15.12], [-10.07, 8.14, 15.12], [-6.04, 5.81, 17.86], [-8.05, 9.3, 17.86], [-6.04, 3.49, 19.3], [-8.05, 6.97, 19.3], [-8.05, 4.65, 20.74], [-10.07, 8.14, 20.74], [-8.05, 4.65, 23.48], [-6.04, 3.49, 23.48], [-6.04, 5.81, 23.48], [-10.07, 8.14, 23.48], [-8.05, 6.97, 23.48], [-8.05, 9.3, 23.48], [-6.08, 8.21, 26.26], [-9.96, 8.08, 26.18], [-4.05, 6.97, 27.55], [-8.01, 7.02, 27.84], [-5.95, 5.7, 29.12], [-10.12, 5.97, 29.17], [-11.49, 7.49, 31.2], [-9.71, 8.79, 31.56], [0.51, 3.73, 31.73], [-0.71, 1.67, 43.89], [-0.91, 4.11, 43.89], [0.3, 3.41, 41.88], [-1.92, 2.37, 41.88], [-0.71, 1.67, 39.88], [-0.91, 4.11, 39.88], [0.29, 3.42, 37.85], [-1.92, 2.37, 37.89], [-0.72, 1.67, 35.87], [-0.91, 4.11, 35.84], [0.36, 3.4, 33.71], [-1.93, 2.36, 33.99], [-3.13, 3.06, 43.89], [-3.33, 5.5, 43.89], [-2.12, 4.81, 41.88], [-4.33, 3.76, 41.88], [-3.13, 3.06, 39.88], [-3.33, 5.5, 39.88], [-2.11, 4.8, 37.85], [-4.33, 3.76, 37.89], [-3.12, 3.06, 35.86], [-3.33, 5.51, 35.87], [-2.19, 4.82, 33.71], [-4.37, 3.79, 34.04], [-5.54, 4.46, 43.89], [-5.74, 6.9, 43.89], [-4.54, 6.2, 41.88], [-6.75, 5.16, 41.88], [-5.54, 4.46, 39.88], [-5.74, 6.9, 39.88], [-4.53, 6.2, 37.87], [-6.75, 5.16, 37.9], [-5.56, 4.47, 35.89], [-5.75, 6.9, 35.88], [-4.53, 6.24, 33.81], [-6.74, 5.18, 33.98], [-7.96, 5.85, 43.89], [-8.16, 8.29, 43.89], [-6.95, 7.6, 41.88], [-9.17, 6.55, 41.88], [-7.96, 5.85, 39.88], [-8.16, 8.29, 39.88], [-6.95, 7.6, 37.87], [-9.16, 6.55, 37.9], [-7.96, 5.85, 35.87], [-8.16, 8.29, 35.88], [-6.95, 7.59, 33.85], [-9.17, 6.53, 33.99], [-10.37, 7.25, 43.89], [-10.58, 9.69, 43.89], [-9.37, 8.99, 41.88], [-11.58, 7.95, 41.88], [-10.37, 7.25, 39.88], [-10.58, 9.69, 39.88], [-9.37, 8.99, 37.87], [-11.58, 7.95, 37.89], [-10.36, 7.23, 35.89], [-10.58, 9.68, 35.87], [-9.38, 8.95, 33.78], [-11.56, 7.91, 34.05]], "largest_force_eV_per_A": 0.074}, "notes_on_the_results": {"warnings": ["YSF's bare levels, and so the dipole, are those of its partly filled plane, and may be far from a real surface's. So may the line-up, where the crystals hardly bond.", "The joined cell has rearranged, moving an atom of F in YSF by 3.0 Å, and another search could end elsewhere.", "The crystals have begun to react or mix, and the values include that. These atoms have lost at least half of their shortest bonds to their own crystal, and are bonded to the other: 1 F of YSF (from Y to Fe).", "Alone, the slab of YSF has rearranged, moving an atom of Y by 2.5 Å, much as in the joined cell. Its bare levels are that slab's, and the work is measured against it."]}, "run_times": ["structure search with the learned potential PET-MAD and D3 (132 atoms): 288 s on 16 vCPUs (AMD EPYC).", "r²SCAN+rVV10 potentials and edges of a bulk crystal in our DFT code (12 atoms): 7 s on 16 vCPUs (AMD EPYC).", "HSE06 band edges of a bulk crystal in our DFT code (12 atoms): 9 s on 16 vCPUs (AMD EPYC).", "r²SCAN+rVV10 relaxation of a slab in our DFT code, 3 runs (60 to 132 atoms): 82 to 3,795 s each on 16 vCPUs (AMD EPYC).", "r²SCAN+rVV10 single point of a slab in our DFT code (132 atoms): 503 s on 60 vCPUs (Intel Xeon).", "r²SCAN+rVV10 single point of a slab in our DFT code, 2 runs (60 to 72 atoms): 59 to 77 s each on 16 vCPUs (AMD EPYC)."]}